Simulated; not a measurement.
{"series": "Adsorption of O3 on bare TiO₂ and SrTiO₃", "what_changes": "the form and face", "about": "These values are gathered from the members' own records, and the series may have further members that aren't given here. A pair of members is compared in the methods that have both. The methods disagree on it if two put it in opposite orders, each by more than any stated margin, and it's otherwise too close to tell if one is within that margin. Signs are counted likewise. A percentage is null where the mean size is within the margin. Agreement between methods doesn't show that they're right.", "quantities": [{"quantity": "adsorption energy, in eV", "methods_and_checks": ["Plane-wave PAW DFT, with one adsorbate in a periodic slab's cell. A learned potential proposed the poses, r²SCAN+rVV10 relaxed the best, and the other functionals took its lowest structure, which they relaxed again on metals and left as it was elsewhere, so another form may be lower in them. Each value is for the lowest structure found in which the adsorbate stays whole, counted from the clean slab and the free adsorbate, and is negative for binding. A member that reacted in every start, or in effect in its lowest structure, is missing. Reactions weren't searched for and no barrier was calculated, so a member with no remark on a lower product may be only metastable too. Members can also differ in their cell, as each one's coverage shows, and unlike surfaces in their slab's thickness and in how fully they're ended."], "members": [{"member": "bare rutile TiO₂(110)", "note": "0.9 per nm²; O bonded to the surface's Ti at 2.27 Å; its own record has a doubt", "r²SCAN+rVV10": -0.9, "rev-vdW-DF2": -0.75, "RPBE-D3": -0.4, "HSE06-D3": -0.45}, {"member": "bare anatase TiO₂(101)", "note": "0.9 per nm²; O bonded to the surface's Ti at 2.33 Å", "r²SCAN+rVV10": -0.6, "rev-vdW-DF2": -0.46, "RPBE-D3": -0.28, "HSE06-D3": -0.43, "ωB97M-V": -0.52}, {"member": "bare anatase TiO₂(001)", "note": "0.8 per nm²; O bonded to the surface's Ti at 1.86 Å, with 1 Ti–O bond of the slab opened; counted from a metastable form of the clean slab; the search also met a lower product of a reaction, at -2.15 eV in r²SCAN+rVV10", "r²SCAN+rVV10": -1.43, "rev-vdW-DF2": -1.08, "RPBE-D3": -0.67, "HSE06-D3": -1.42, "ωB97M-V": -1.43}, {"member": "bare tetragonal SrTiO₃(001), TiO₂-ended", "note": "0.8 per nm²; O bonded to the surface's Ti at 2.07 Å; its own record has a doubt", "r²SCAN+rVV10": -1.2, "rev-vdW-DF2": -1.06, "RPBE-D3": -0.74, "HSE06-D3": -0.42}, {"member": "bare tetragonal SrTiO₃(001), SrO-ended", "note": "0.8 per nm²; O bonded to the surface's Sr at 2.67 Å; the search also met a lower product of a reaction, at -2.04 eV in r²SCAN+rVV10", "r²SCAN+rVV10": -1.57, "rev-vdW-DF2": -1.3, "RPBE-D3": -1.2, "HSE06-D3": -1.37, "ωB97M-V": -1.34}], "agreement": {"margin": 0.05, "all methods": {"on_each_member's_sign": {"agree": 5, "disagree": 0}, "on_each_pair's_order": {"agree": 5, "disagree": 2, "too_close_to_tell": 3}}, "rev-vdW-DF2 against r²SCAN+rVV10": {"on_each_member's_sign": {"agree": 5, "disagree": 0}, "on_each_pair's_order": {"agree": 9, "disagree": 0, "too_close_to_tell": 1}, "mean_difference": 0.21, "mean_absolute_difference_as_percent_of_the_mean_size": 18.4, "mean_absolute_difference_in_changes_between_members_as_percent_of_their_mean_size": 22.3}, "RPBE-D3 against r²SCAN+rVV10": {"on_each_member's_sign": {"agree": 5, "disagree": 0}, "on_each_pair's_order": {"agree": 9, "disagree": 1}, "mean_difference": 0.482, "mean_absolute_difference_as_percent_of_the_mean_size": 42.3, "mean_absolute_difference_in_changes_between_members_as_percent_of_their_mean_size": 40.9}, "HSE06-D3 against r²SCAN+rVV10": {"on_each_member's_sign": {"agree": 5, "disagree": 0}, "on_each_pair's_order": {"agree": 6, "disagree": 0, "too_close_to_tell": 4}, "mean_difference": 0.322, "mean_absolute_difference_as_percent_of_the_mean_size": 28.2, "mean_absolute_difference_in_changes_between_members_as_percent_of_their_mean_size": 73.7}, "ωB97M-V against r²SCAN+rVV10": {"on_each_member's_sign": {"agree": 3, "disagree": 0}, "on_each_pair's_order": {"agree": 2, "disagree": 1}, "mean_difference": 0.103, "mean_absolute_difference_as_percent_of_the_mean_size": 8.6, "mean_absolute_difference_in_changes_between_members_as_percent_of_their_mean_size": 23.7}}}]}